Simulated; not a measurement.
{"material": "amorphous Si₆₇Sr₂₄Al₉ oxide", "family": "silicate, aluminate and oxynitride glasses", "design": {"Al": 9, "Mg": 0, "Sr": 24, "La": 0, "Y": 0, "Sc": 0, "Ta": 0, "Ti": 0, "nitrogen": 0}, "nominal_atomic_percent": {"Si": 24.68, "Sr": 8.84, "Al": 3.31, "O": 63.17}, "method": "One small cell of this glass, which a learned potential quenched from the melt. r²SCAN in the DFT code relaxed the atoms without spin, in a cell whose volume the potential had set, and HSE06 was run on the result. A gap lies between a cell's highest filled and lowest empty levels at Γ, so tail and defect states count. The formation energy is from the elements' crystals and O₂ and N₂ molecules, with no correction. The quench is many orders of magnitude faster than any real melt's, and the glass has no hydrogen or pores, so a deposited film may be denser or lighter. This composition may crystallise or unmix when it is really melted.", "check_against_measurements": "None of these values has been checked against measurements.", "atoms_in_the_cell": {"Al": 4, "O": 51, "Si": 19, "Sr": 7}, "shows_crystalline_order": false, "formation_energy_ev_per_atom": -3.07, "r2scan_gap_ev": 4.902, "hse06_gap_ev": 6.002, "relaxation": {"converged": true, "steps": 5, "energy_change_ev": -0.081, "largest_force_left_ev_per_angstrom": 0.049}, "structure_from_the_learned_potential": {"cubic_cell_side_angstrom": 10.604, "positions_angstrom": {"Al": [[8.828, 7.404, 0.701], [0.932, 0.754, 7.296], [9.148, 8.968, 3.258], [3.358, 9.533, 4.462]], "O": [[3.188, 9.536, 6.188], [9.845, 10.394, 3.967], [7.421, 5.834, 4.816], [7.218, 4.672, 9.709], [5.816, 2.439, 3.893], [1.779, 9.839, 3.713], [8.233, 7.143, 6.922], [0.827, 1.599, 3.032], [9.912, 5.493, 5.548], [4.138, 0.483, 10.102], [1.08, 6.431, 3.149], [1.552, 0.16, 0.075], [2.286, 1.214, 8.291], [9.611, 3.194, 6.684], [3.374, 5.752, 2.247], [0.799, 9.564, 7.405], [9.806, 8.245, 1.845], [4.376, 0.217, 3.879], [9.866, 7.156, 9.854], [6.665, 8.919, 8.104], [4.022, 8.257, 1.539], [3.429, 5.074, 7.456], [5.634, 6.591, 3.153], [9.895, 4.498, 10.077], [10.196, 1.3, 8.327], [3.489, 6.653, 9.634], [8.877, 3.281, 4.173], [4.515, 1.871, 1.715], [8.302, 3.169, 1.068], [3.152, 2.639, 3.824], [7.481, 8.471, 0.329], [7.723, 9.824, 2.608], [5.641, 2.581, 10.03], [8.336, 0.718, 6.649], [4.971, 5.432, 5.485], [2.296, 7.336, 7.278], [1.481, 3.906, 2.132], [8.296, 5.814, 1.179], [0.897, 3.71, 4.732], [1.194, 6.022, 0.586], [7.843, 2.464, 8.554], [9.07, 7.861, 4.555], [5.774, 6.458, 7.75], [2.93, 9.335, 8.857], [0.96, 1.04, 5.59], [1.159, 5.552, 8.644], [5.768, 3.838, 7.645], [6.054, 7.903, 5.608], [8.931, 0.015, 0.22], [3.619, 7.793, 4.089], [6.317, 0.221, 0.631]], "Si": [[0.21, 5.836, 9.903], [1.617, 2.951, 3.455], [4.135, 7.156, 2.666], [2.311, 8.964, 7.383], [8.939, 1.929, 7.482], [0.712, 0.369, 4.161], [7.68, 9.985, 0.979], [4.478, 1.748, 3.369], [6.677, 7.693, 7.135], [5.017, 5.16, 7.121], [2.643, 0.244, 9.521], [6.589, 3.362, 8.982], [5.188, 1.338, 0.358], [1.746, 5.532, 2.036], [8.74, 6.612, 5.449], [8.415, 4.506, 0.213], [9.907, 3.849, 5.231], [2.658, 6.171, 8.427], [5.938, 6.539, 4.742]], "Sr": [[2.041, 5.984, 5.239], [1.536, 8.686, 1.402], [7.667, 1.003, 4.427], [9.036, 9.454, 8.53], [5.091, 8.412, 9.978], [10.376, 1.875, 0.371], [7.064, 4.202, 2.899]]}}, "structure_relaxed_by_dft": {"cubic_cell_side_angstrom": 10.604, "positions_angstrom": {"Al": [[8.845, 7.409, 0.706], [0.953, 0.794, 7.298], [9.152, 8.963, 3.255], [3.344, 9.547, 4.468]], "O": [[3.178, 9.549, 6.192], [9.826, 10.391, 3.984], [7.418, 5.805, 4.784], [7.227, 4.677, 9.695], [5.808, 2.442, 3.876], [1.762, 9.846, 3.723], [8.233, 7.104, 6.912], [0.799, 1.593, 3.031], [9.892, 5.469, 5.517], [4.158, 0.478, 10.084], [1.027, 6.396, 3.184], [1.573, 0.176, 0.049], [2.324, 1.234, 8.271], [9.619, 3.19, 6.674], [3.343, 5.762, 2.289], [0.802, 9.604, 7.416], [9.829, 8.253, 1.845], [4.378, 0.213, 3.865], [9.894, 7.16, 9.87], [6.695, 8.907, 8.093], [4.022, 8.251, 1.549], [3.425, 5.091, 7.48], [5.61, 6.593, 3.164], [9.908, 4.495, 10.089], [10.215, 1.331, 8.34], [3.5, 6.68, 9.652], [8.873, 3.231, 4.169], [4.513, 1.86, 1.701], [8.292, 3.165, 1.035], [3.139, 2.622, 3.803], [7.494, 8.474, 0.323], [7.721, 9.812, 2.604], [5.67, 2.574, 10.026], [8.37, 0.712, 6.66], [4.971, 5.415, 5.499], [2.281, 7.356, 7.299], [1.475, 3.902, 2.134], [8.301, 5.812, 1.164], [0.894, 3.707, 4.717], [1.199, 6.025, 0.616], [7.857, 2.463, 8.542], [9.063, 7.846, 4.555], [5.756, 6.462, 7.756], [2.936, 9.339, 8.859], [0.941, 1.069, 5.59], [1.178, 5.559, 8.669], [5.761, 3.836, 7.656], [6.078, 7.873, 5.607], [8.94, 0.018, 0.219], [3.57, 7.798, 4.095], [6.337, 0.225, 0.633]], "Si": [[0.225, 5.833, 9.931], [1.604, 2.936, 3.443], [4.111, 7.166, 2.682], [2.304, 8.985, 7.39], [8.96, 1.93, 7.48], [0.691, 0.373, 4.169], [7.69, 9.986, 0.977], [4.475, 1.744, 3.354], [6.689, 7.673, 7.142], [5.007, 5.158, 7.136], [2.666, 0.259, 9.497], [6.604, 3.363, 8.976], [5.203, 1.33, 0.348], [1.72, 5.529, 2.073], [8.724, 6.588, 5.43], [8.418, 4.506, 0.205], [9.899, 3.824, 5.211], [2.665, 6.198, 8.446], [5.937, 6.511, 4.743]], "Sr": [[2.013, 6.005, 5.239], [1.548, 8.734, 1.373], [7.601, 0.954, 4.461], [9.043, 9.504, 8.519], [5.096, 8.437, 9.977], [10.385, 1.875, 0.351], [7.084, 4.175, 2.877]]}}, "run_times": ["a learned potential's quench at 7 K/ps in LAMMPS, 4 melts to a run, 4 runs (399 to 402 atoms): 4,581 to 4,897 s each on 4 vCPUs (AMD EPYC).", "a learned potential's quench of 6 small cells in LAMMPS (79 atoms): 172 s on 4 vCPUs (AMD EPYC).", "r²SCAN relaxation, 6 runs (79 to 81 atoms): 30 to 119 s each on 16 vCPUs (Intel Xeon).", "r²SCAN single point, 6 runs (79 to 81 atoms): 6 to 16 s each on 16 vCPUs (AMD EPYC, Intel Xeon).", "HSE06 single point, 6 runs (79 to 81 atoms): 17 to 45 s each on 16 vCPUs (AMD EPYC, Intel Xeon)."]}